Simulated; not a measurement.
{"property": "local vibrational modes of a defect", "host": "zinc-blende GaAs", "formula": "GaAs", "defect": "Si on a site of As", "symbol": "Si_As", "charge": "-1", "space_group_of_the_host": "F-43m", "series": ["Local modes of an atom on a site of As in zinc-blende GaAs", "Local modes of Si_As in zinc-blende GaAs, by charge", "Local modes of Si_As(-1) across hosts"], "method": "Every value is calculated by DFT, and not measured, in the plane-wave PAW program VASP 6.6.1, and is in the meta-GGA r²SCAN unless it's under another method's name. The cell has 64 sites, on the lattice of r²SCAN in our DFT code, with a shifted 2×2×2 k-mesh, a cutoff of 500 eV and the PAW files As_GW, Ga_d_GW and Si. Its charge has a uniform background, and its forces no correction for that. Each run began with a rough one in PBEsol, from neutral atoms, whose mismatch in charge can set off a BRMIX warning there. The form and spin that it starts from were the lowest at this charge in HSE06, in a search of many sites, shapes and spins in our DFT code, on an earlier build, in which this charge is stable for some Fermi levels. That leaves out states whose carrier spreads into the host's bands. Such a search misses a lower form in about 4% of cases. r²SCAN relaxed that start, and moved the light atom (Si#1) by ±0.02 Å along three axes. The other force constants began as the perfect supercell's in r²SCAN, with guessed springs for new bonds. Those that a local mode needs were then calculated, by further moves along it, until at least 95% of it lay along calculated moves. That analysis is by our own code. To compare methods, r²SCAN, the screened hybrid HSE06 and the GGAs PBEsol and RPBE were each set to relax the defect in a cell of 64 sites with one k-point, and to move it there along the highest of those modes, up to three (only the highest of a degenerate set), allowing for a small change in their shape. All keep that one lattice. Each method's own would change its values. There is no dispersion term, spin–orbit coupling, temperature or zero-point expansion of the lattice.", "lab_check": "For modes of heavier atoms, r²SCAN passed a check against 45 measured lines in semiconductors, with none in an oxide. It found no mode for one. Its harmonic values of the rest were 2.0% off on average and 9% at worst, and its changes between defects in one host were 8% off, with the right sign in 269 of the 270 that were over 3%. HSE06 was about 2% off, and PBEsol and RPBE 3 to 4% too low. Over both H and heavier atoms, 45 isotope shifts were 4.6% off. Most of the measured lines were read in abstracts, reviews and tables, and no mode in a gap of the host's bands was among them.", "known_error": "No larger cell was tried in this host. In silicon, a cell of this size with this k-mesh mostly gave wavenumbers up to 3% lower than one of 216 sites, and another structure for H beside Pt or Ag. Harder PAW files at 950 eV changed 115 defects' modes by 0.5% on average and 7% at most. Moving every atom changed three defects' by at most 0.2%. A mode near a band's edge can count as local in one cell and not in another, and one can be missed if it's weakly localised, above all in a gap, or if it lies mostly on a displaced neighbour. Under 1,000 cm⁻¹ HSE06's values, which come from its forces, are now and then rough. ", "definitions": "A local mode here lies outside the perfect crystal's phonon bands (over 1% above their top, or in a gap and 2.5% clear of them), and has at least 30% of its kinetic energy on the light atoms and their neighbours. The defect's other atoms may have modes of their own, which are given apart, and only where they were calculated and lie over 2% above the bands. The point group is that of the atoms within about 3 Å of the defect, to 0.05 Å. Modes that it makes degenerate are given as one, at their mean, since the cell's shape and its k-points can split them, and can lower the point group too. Wavenumbers are harmonic unless they're called anharmonic, and are for each element's commonest isotope. Whether a mode shows in infrared absorption or Raman scattering isn't calculated. A light atom's force constants and own wavenumbers are with every other atom held, along its three principal axes, and aren't lines of a spectrum. Its quartiles are those of the wavenumbers among which its kinetic energy along that axis is shared once all atoms move. Inside the host's bands these are rough, since they rest mostly on the perfect crystal's force constants, and are no sharp lines. A small v is a vacancy.", "structure_in_r²SCAN": {"shape": "One Si lies on a 4-fold site of As, with 4 Ga at 2.37 Å.", "point_group": "Td", "atoms_Å": {"Si#1": "0.000 0.000 0.000", "Ga#2": "-1.370 1.368 1.370", "Ga#3": "1.370 -1.369 1.370", "Ga#4": "-1.370 -1.369 -1.369", "Ga#5": "1.370 1.369 -1.369"}, "largest_force_left_eV/Å": 0.004}, "electrons_in_r²SCAN": {"net_spin_μB": 0, "least_gap_within_one_spin_at_the_k_point_eV": 1.63, "energies_of_other_net_spins_above_it_unrelaxed_with_64_sites_and_one_k_point_eV": {"2 μB": 1.57}}, "top_of_the_host's_phonon_bands_in_r²SCAN": "285 cm⁻¹, from the force constants of a perfect cell of 216 sites. Those lack the long-range field of the longest longitudinal optical waves, which may lie higher, or in a gap. Without that field a gap among the optical bands can also close, and a mode in it then isn't listed.", "local_modes": [{"r²SCAN_wavenumber_cm⁻¹": 394, "degeneracy": 3, "split_in_this_cell_into_cm⁻¹": [394, 394, 393], "lies": "38% above the host's phonon bands", "shares_of_its_kinetic_energy": {"Si#1": 0.79, "Ga#3": 0.05, "Ga#2": 0.05, "Ga#4": 0.05, "Ga#5": 0.05}, "isotopes_in_r²SCAN": [{"change": "³⁰Si in place of ²⁸Si at Si#1", "wavenumber_cm⁻¹": 383, "shift_cm⁻¹": -10.5}], "by_method_with_64_sites_and_one_k_point_cm⁻¹": {"r²SCAN": 398, "HSE06": 402, "PBEsol": 389, "RPBE": 399}, "methods'_range_as_%_of_their_mean": 3.3}], "light_atoms_in_r²SCAN": [{"atom": "Si#1", "neighbours_Å": {"Ga#2": 2.372, "Ga#4": 2.372, "Ga#5": 2.372, "Ga#3": 2.372}, "principal_axes": [{"axis": "0.04 0.42 0.91", "force_constant_eV/Å²": 13.0, "own_wavenumber_cm⁻¹": 356, "quartiles_cm⁻¹": [390, 390, 390]}, {"axis": "0.84 0.48 -0.26", "force_constant_eV/Å²": 13.0, "own_wavenumber_cm⁻¹": 356, "quartiles_cm⁻¹": [390, 390, 390]}, {"axis": "-0.54 0.77 -0.33", "force_constant_eV/Å²": 13.0, "own_wavenumber_cm⁻¹": 355, "quartiles_cm⁻¹": [390, 390, 390]}]}], "bonds_by_method_with_64_sites_and_one_k_point_Å": {"mean from Si#1 to Ga#2, Ga#4, Ga#5 and Ga#3": {"r²SCAN": 2.372, "HSE06": 2.375, "PBEsol": 2.372, "RPBE": 2.366}}, "host_crystal": {"primitive_cell_Å": ["2.8340 -2.8341 0.0000", "-2.8340 0.0000 -2.8340", "2.8340 2.8341 0.0000"], "supercell_matrices": {"64 sites": [[2, 4, 2], [2, 0, 2], [2, 0, -2]]}}, "run_times": ["r²SCAN relaxation, force constants and local modes, in VASP, in the small cell, on a 2×2×2 k-mesh (64 atoms): 1,768 s on 32 vCPUs (Intel Xeon).", "r²SCAN relaxation and displacements, in VASP, in the small cell (64 atoms): 425 s on 16 vCPUs (Intel Xeon).", "HSE06 relaxation and displacements, in VASP, in the small cell (64 atoms): 874 s on 32 vCPUs (AMD EPYC).", "PBEsol relaxation and displacements, in VASP, in the small cell (64 atoms): 304 s on 16 vCPUs (AMD EPYC).", "RPBE relaxation and displacements, in VASP, in the small cell (64 atoms): 354 s on 16 vCPUs (AMD EPYC).", "r²SCAN single point at another spin, in VASP, in the small cell (64 atoms): 119 s on 32 vCPUs (AMD EPYC)."]}